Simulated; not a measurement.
{"formula": "K2ScP2S7", "space_group": "P-1", "property": "band gap", "method": {"name": "HSE06, without phonons or spin–orbit coupling, but for the values that name the coupling", "program": "dft", "known_error": "In our tests on 150 semiconductors to which it gave 1 to 4 eV, HSE06 missed the measured gap by 0.3 eV on average, and was up to about 1 eV too narrow in ionic ones."}, "notes": ["HSE06's band edges were sought on its k-mesh, at points where the ground state's bands lie at or near their edges, and where its own levels pointed to a narrower gap. So a place that symmetry doesn't fix is usually taken from those bands, and is only rough.", "Coordinates of k are in the reciprocal axes of the conventional cell."], "caution": "The crystal's structure or ground state is in some doubt; see the notes after the results.", "values": {"band_gap_eV": 3.24, "gap_type": "indirect", "valence_top_at": "near k = (0.12, 0.19, −0.27)", "conduction_bottom_at": "near k = (0.1, 0.33, 0.43)", "least_direct_gap_eV": 3.28, "least_direct_gap_at": "near k = (0.11, 0.3, 0.55)", "band_gap_with_spin_orbit_eV": 3.24}, "structure": {"cell": {"a": 6.434, "b": 8.708, "c": 11.736, "alpha": 79.66, "beta": 74.67, "gamma": 69.25}, "sites": [["K", "2i", 0.072, 0.1402, 0.3371], ["K", "2i", 0.1253, 0.2172, 0.9296], ["Sc", "2i", 0.3954, 0.5271, 0.3364], ["P", "2i", 0.307, 0.273, 0.5831], ["P", "2i", 0.4843, 0.6059, 0.9272], ["S", "2i", 0.0232, 0.2039, 0.6436], ["S", "2i", 0.2086, 0.4618, 0.1885], ["S", "2i", 0.2253, 0.5258, 0.5676], ["S", "2i", 0.2549, 0.5871, 0.8443], ["S", "2i", 0.3994, 0.8166, 0.9985], ["S", "2i", 0.4764, 0.2113, 0.4161], ["S", "2i", 0.4843, 0.8069, 0.2987]], "relaxed_in": "r²SCAN+rVV10", "starting_structure": "a guess, made by putting other elements into another crystal's structure, and relaxing or resizing it with learned potentials"}, "ground_state": {"method": "r²SCAN+rVV10", "program": "dft", "energy_above_hull_meV_per_atom": 0, "band_gap_eV": 2.43, "magnetic_order": "none"}, "notes_on_the_results": {"notes": ["At their nearest, the two edges' k-points lie 0.21 Å⁻¹ apart.", "Spin–orbit coupling doesn't change the gap in r²SCAN on this structure, and so is taken not to change HSE06's.", "The remaining notes are on the crystal's structure and ground state.", "The crystal's relaxation moved far from the starting structure.", "The crystal's relaxation began in space group P1 with 24 atoms in the primitive cell, and ended within 0.03 Å of the higher symmetry of space group P-1."]}, "run_times": {"this_property": ["HSE06 single point with band energies (24 atoms, 18 k-points, bands at 9 k-points): 53 s on 32 vCPUs (Intel Xeon).", "r²SCAN single point (24 atoms, 18 k-points): 10 s on 4 vCPUs (AMD EPYC).", "r²SCAN single point (24 atoms, 80 k-points): 25 s on 16 vCPUs (Intel Xeon).", "r²SCAN single point with band energies, 3 runs (24 atoms, 18 k-points): from 9 s (bands at 39 k-points) to 36 s (bands at 85 k-points) on 16 vCPUs, summing to 66 s.", "r²SCAN+SOC single point with band energies (24 atoms, 18 k-points, with a search for the band edges over many further k-points): 18 s on 16 vCPUs (AMD EPYC).", "Together these used 58 vCPU-minutes.", "Of these, the runs added for a study of the band edges with spin–orbit coupling (methods run: r²SCAN, r²SCAN+SOC) used 30 vCPU-minutes.", "A calculation may also rest on runs that weren't added for it."]}}